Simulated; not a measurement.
{"formula": "Rb4ScSbCl12", "space_group": "P4/mmm", "property": "effective masses", "method": {"name": "r²SCAN+rVV10 without spin–orbit coupling or phonons, as the bare bands' conductivity masses, averaged over each edge's carriers at 300 K", "program": "The DFT code and BoltzTraP2 26.3.1", "known_error": "In our tests against HSE06 with spin–orbit coupling, r²SCAN's mean masses were 8% off for the electrons of 12 semiconductors and 13% off for the holes of nine, which were mostly too light."}, "notes": ["A carrier's mass is the harmonic mean over directions.", "The distance to the next band is the least at one k-point, among the states within 0.1 eV of the edge.", "A density-of-states mass gives the effective density of states at 300 K, and can lie under the conductivity mass where a band isn't parabolic.", "Values are capped at 50 mₑ. A heavier mass is only rough, and the interpolation's noise can make it far too light.", "The calculated cell is nearly 4 copies of a smaller one. That folds the bands, so the next band can be the same one, brought from another wavevector.", "The remaining notes are on the crystal's structure and ground state.", "The gap of a halide in r²SCAN+rVV10 is typically 25 to 35% too narrow, by our tests."], "structure": {"cell": {"a": 7.112, "c": 9.903}, "sites": [["Rb", "4i", 0, 0.5, 0.2247], ["Sc", "1a", 0, 0, 0], ["Sb", "1d", 0.5, 0.5, 0.5], ["Cl", "2g", 0, 0, 0.252], ["Cl", "2h", 0.5, 0.5, 0.259], ["Cl", "4j", 0.2466, 0.2466, 0], ["Cl", "4k", 0.262, 0.262, 0.5]], "relaxed_in": "r²SCAN+rVV10", "starting_structure": "a guess, made by putting other elements into another crystal's structure, and relaxing or resizing it with learned potentials"}, "values": {"electron_mass_mₑ": 1.6, "electron_masses_by_direction_mₑ": {"in the ab plane": 1.4, "along c": 2.8}, "electron_density_of_states_mass_mₑ": 1.4, "effective_density_of_conduction_states_at_300_K_per_cm3": 4.1e+19, "distance_to_the_next_conduction_band_eV": 3.06, "hole_mass_mₑ": 1.7, "hole_masses_by_direction_mₑ": {"in the ab plane": 1.1, "along c": "over 50"}, "hole_density_of_states_mass_mₑ": 2.9, "effective_density_of_valence_states_at_300_K_per_cm3": 1.2e+20, "distance_to_the_next_valence_band_eV": 0.11}, "ground_state": {"method": "r²SCAN+rVV10", "program": "dft", "energy_above_hull_meV_per_atom": 0, "magnetic_order": "none"}, "notes_on_the_results": {"notes": ["Holes: 1.15 mₑ in the ab plane and 2000 along c, with a harmonic mean of 1.73. Their density-of-states mass, with all bands and valleys, is 2.86 mₑ. At the edge's own wavevector, the next band lies 0.22 eV lower. Among the states within 0.1 eV of the edge, that vertical distance falls to about 0.11 eV."]}, "run_times": {"this_property": ["r²SCAN+rVV10 single point with band energies, 5 runs (18 atoms, 36 k-points): from 12 s (bands at 18 k-points) to 45 s (bands at 320 k-points) on 16 vCPUs (Intel Xeon), summing to 2.3 min.", "r²SCAN+rVV10 single point with band energies (18 atoms, 36 k-points, bands at 1 k-point): 15 s on 4 vCPUs (Intel Xeon).", "BoltzTraP2, band interpolation and Boltzmann transport (18 atoms, 7 bands, 258 irreducible k-points): 5 s on 4 vCPUs (AMD EPYC).", "Together these used 38 vCPU-minutes."]}}